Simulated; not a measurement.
{"reaction": "SiHCl(CH3)2 + AlH3 → SiH2ClCH3 + AlH2(CH3)", "what": "Exchange of ligands in the gas: CH3 on Si changes places with H on the Al of AlH3.", "about": "One reaction of two uncharged molecules in the gas. The first is a precursor for atomic layer or chemical vapour deposition, a fragment of one or the product of its earlier exchanges, and the other a co-reactant, etchant, by-product or radical that it may meet. Such reactions run where doses overlap, and are only analogues of those on a surface. The reaction was listed by rule, so the same pair may react faster in another way, and its molecules may never have been made. Each is taken as a monomer, though some, such as BH3 and many of Al's, dimerise. Formulas show which atoms are joined, and no multiple bonds.", "method": {"program": "PySCF 2.15.1, in Gaussian basis sets with density fitting. Elements beyond Kr have scalar-relativistic core potentials, and lighter ones no relativity.", "search": "The learned potential OrbMol-v2 searched each molecule's shapes, conformers and spins. It sought the path from random guesses with the bonds half made, and by drawing the free molecules together, and followed each saddle down on both sides. Isomers of one complex are taken to interconvert freely.", "structures": "The lowest few forms of each molecule and the lowest path's saddles were relaxed in ωB97X-D3(BJ), in def2-TZVP with def2-SVP on C and H. So were that path's intermediates, and the reactants' complex and the deepest one where the potential binds them by over 34 kJ/mol, in one whole spin. That functional also gave the harmonic vibrations (by finite differences), the dipoles, the Mayer bond orders and the Hirshfeld charges, whose free atoms are spherical, spin-restricted Hartree–Fock ones.", "energies": "Single points on those structures in def2-TZVPD, with no counterpoise correction. ωB97M-V is the main method, and each molecule has the spin that is lowest in it. Open shells are unrestricted, and so is a singlet saddle, pair's complex or molecule with a partly filled d shell, where ωB97X-D3(BJ) finds that lower. Those states were tested for stability only in that functional, from which the others start. The d⁰ molecules of Cr, Ru and Os were tested too, unless a doubt says otherwise, but are taken as open shells only where all four functionals prefer that by 8 kJ/mol or more, since exact exchange favours it. Other singlet molecules are restricted and untested. r²SCAN has no exact exchange, and usually puts barriers too low. Spin–orbit coupling is left out, but for the levels of free O, OH and halogen atoms, which are from separate first-order PBE0 runs in our DFT code.", "CCSD(T)": "On restricted Hartree–Fock orbitals with a frozen core, in def2-TZVPP, plus MP2's change on going to def2-QZVPP. It isn't extrapolated to a complete basis. Transition metals' outer s and p shells, and the d shells of Ga to Br and In to I, are correlated in these valence bases with no counterpoise correction, which overbinds their saddles and complexes (by up to 26 kJ/mol, or 39%, in a few tests in MP2).", "thermal_terms": "Ideal gases at 1 bar, of rigid rotors with unscaled harmonic vibrations, each in one conformer. The entropy of modes under about 100 cm⁻¹ is damped by Grimme's formula. All the methods share these terms.", "rates": "Transition-state theory from the free reactants over each saddle, with Eckart's tunnelling. That is in series with their meeting, as hard spheres 5 Å across, and with the products' parting, by detailed balance with such a meeting (or for a single product, with its falling apart at kT/h). They're forward rates, in the limit of high pressure, with any complex in a steady state. An error of 10 kJ/mol changes one eightfold at 300 °C. The shared entropies' error can be tenfold too, and isn't in the spread."}, "known_errors": ["Against measurements on small molecules, ωB97M-V missed three of our five marks. Its reaction enthalpies are off by 7 kJ/mol on average (8%) in 27 cases with no transition metal, which passed, and by 20 (24%) in 14 with one, which missed. Its 16 rates of abstraction are off threefold on average, which passed. Its 12 other rates are off twentyfold, and their changes between like cases by 106%, which missed. The worst are its only two of transition metals: Ti(NMe2)4 with NH3 is ten million times too slow, for no known reason, and Fe(CO)4 with H2, which changes spin, 20,000 times too fast. Its 20 activation energies are off by 7 kJ/mol (42%), which missed. In that order CCSD(T), which lacks that Ti case, is off by 6%, 16%, elevenfold, eightfold and 21%. Four more cases have no calculated rate. Nearly all the rates are of silanes and germanes, and none is of Mo, W, Ru, Rh or Ir, nor of an exchange between centres, a silylation, an addition to an oxo or a transfer of O.", "In 47 random cases with a rate, most of them small, a separate search from other random starts gave one over ten times higher in 1 (2%), by 300,000 times, and over ten times lower in 2.", "DFT refines only the potential's lowest saddle for a stage, unless that fails. "], "molecules": {"SiHCl(CH3)2": {"spin": "singlet", "reacting_bonds": ["Si–C 1.86 Å, order 1.13"], "charges_e": ["Si +0.37"], "dipole_D": 2.2, "symmetry_number": 1}, "AlH3": {"spin": "singlet", "reacting_bonds": ["Al–H 1.59 Å, order 0.95"], "charges_e": ["Al +0.49"], "dipole_D": 0.0, "symmetry_number": 6}, "SiH2ClCH3": {"spin": "singlet", "reacting_bonds": ["Si–H 1.48 Å, order 0.95"], "charges_e": ["Si +0.35"], "dipole_D": 1.95, "symmetry_number": 1}, "AlH2(CH3)": {"spin": "singlet", "reacting_bonds": ["Al–C 1.95 Å, order 1.07"], "charges_e": ["Al +0.52"], "dipole_D": 0.82, "symmetry_number": 2}}, "reaction_enthalpy_at_298_K_kJ_mol": {"ωB97M-V": 8.5, "PW6B95-D3(BJ)": 6.6, "PBE0-D3(BJ)": 8.0, "r²SCAN-D4": 6.6, "CCSD(T)": 7.8, "range": "1.9 kJ/mol, of values near zero", "signs": "agree"}, "of_which_zero_point_kJ_mol": 1.9, "reaction_entropy_at_298_K_J_mol_K": 26.2, "ωB97M-V_reaction_free_energy_at_1_bar_kJ_mol": {"100 °C": -0.9, "200 °C": -3.1, "300 °C": -5.1, "400 °C": -7.1}, "paths": [{"whole_spin": "singlet", "tries": 128, "path": "The lowest found. A lower one may exist.", "stages": [{"saddle_between": "the reactants' complex and the products' complex, by descents on the potential, whose saddle is like this one", "imaginary_mode_cm-1": "179i", "enthalpy_over_the_free_reactants_at_298_K_kJ_mol": {"ωB97M-V": 81.2, "PW6B95-D3(BJ)": 68.5, "PBE0-D3(BJ)": 63.9, "r²SCAN-D4": 63.8, "CCSD(T)": 83.5, "range": "19.7 kJ/mol, 27% of their mean size", "signs": "agree"}, "of_which_zero_point_kJ_mol": 14.5, "entropy_at_298_K_J_mol_K": -159.7, "parting": ["Si–C 2.15 Å, order 0.64", "Al–H 1.65 Å, order 0.48"], "forming": ["Si–H 1.69 Å, order 0.42", "Al–C 2.11 Å, order 0.56"], "other_bonds_between_the_two": ["Si–Al 2.60 Å, order 0.32"], "charge_on_the_first_reactants_atoms_e": 0.02, "structure_Å": "C 0.00 0.00 0.00; H 0.67 -0.03 0.87; H 0.03 1.01 -0.43; H 0.38 -0.70 -0.76; Si -1.73 -0.49 0.49; H -1.78 -0.81 1.94; C -2.69 1.30 1.19; H -3.45 0.88 1.86; H -1.78 1.53 1.77; H -3.06 2.31 0.92; Cl -2.23 -2.46 -0.09; Al -3.06 1.26 -0.88; H -2.13 2.34 -1.57; H -2.34 -0.21 -1.06; H -4.62 1.12 -1.04"}], "lowest_complexes_found": [{"what": "the reactants' complex", "enthalpy_over_the_free_reactants_at_298_K_kJ_mol": {"ωB97M-V": -43.1, "PW6B95-D3(BJ)": -46.3, "PBE0-D3(BJ)": -46.7, "r²SCAN-D4": -45.9, "range": "3.6 kJ/mol, 8% of their mean size", "signs": "agree"}, "entropy_at_298_K_J_mol_K": -132.5, "parting": ["Si–C 1.85 Å, order 1.17", "Al–H 1.60 Å, order 0.93"], "forming": ["Si–H 3.33 Å, order 0.00", "Al–C 3.67 Å, order 0.00"], "other_bonds_between_the_two": ["Cl–Al 2.49 Å, order 0.37"], "charge_on_the_first_reactants_atoms_e": 0.26}]}], "rates": {"°C": [100, 200, 300, 400], "log10_rate_constant_cm3_per_molecule_and_s": {"ωB97M-V": [-26.2, -23.6, -22.0, -20.8], "PW6B95-D3(BJ)": [-24.4, -22.2, -20.8, -19.8], "PBE0-D3(BJ)": [-23.7, -21.7, -20.4, -19.4], "r²SCAN-D4": [-23.7, -21.7, -20.4, -19.4], "CCSD(T)": [-26.5, -23.9, -22.2, -20.9], "range": [2.8, 2.2, 1.8, 1.5]}, "ωB97M-V_log10_chance_per_collision": [-16.8, -14.4, -12.7, -11.6], "ωB97M-V_limited_at_300_°C_by": "a saddle", "ωB97M-V_tunnelling_factor_at_the_highest_saddle": [1.0, 1.0, 1.0, 1.0]}, "run_times": ["search over shapes, conformers and spins, with the learned potential OrbMol-v2, 4 runs (4 to 11 atoms): 13 to 23 s each on 4 vCPUs (AMD EPYC, Intel Xeon).", "ωB97X-D3(BJ) relaxations and vibrations, and single points in four functionals, in PySCF, 4 runs (4 to 11 atoms): 15 to 248 s each on 4 vCPUs (AMD EPYC).", "search for a reaction's path, with the learned potential OrbMol-v2, 2 runs (15 atoms): 358 to 413 s each on 16 vCPUs (AMD EPYC).", "ωB97X-D3(BJ) saddle search and vibrations, and single points in four functionals, in PySCF (15 atoms): 504 s on 8 vCPUs (AMD EPYC).", "ωB97X-D3(BJ) relaxation of a complex, its vibrations, and single points in four functionals, in PySCF (15 atoms): 400 s on 8 vCPUs (AMD EPYC).", "CCSD(T) in a triple-zeta basis, and MP2 in that and a quadruple-zeta one, in PySCF (15 atoms): 643 s on 16 vCPUs (AMD EPYC).", "CCSD(T) in a triple-zeta basis, and MP2 in that and a quadruple-zeta one, in PySCF (11 atoms): 328 s on 8 vCPUs (AMD EPYC).", "CCSD(T) in a triple-zeta basis, and MP2 in that and a quadruple-zeta one, in PySCF, 3 runs (4 to 8 atoms): 7 to 145 s each on 4 vCPUs (AMD EPYC)."]}